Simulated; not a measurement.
{"reaction": "In(CH3)3 + SiH(CH3)3 → InH(CH3)2 + Si(CH3)4", "what": "Exchange of ligands in the gas: CH3 on In changes places with H on the Si of SiH(CH3)3.", "about": "One reaction of two uncharged molecules in the gas. The first is a precursor for atomic layer or chemical vapour deposition, a fragment of one or the product of its earlier exchanges, and the other a co-reactant, etchant, by-product or radical that it may meet. Such reactions run where doses overlap, and are only analogues of those on a surface. The reaction was listed by rule, so the same pair may react faster in another way, and its molecules may never have been made. Each is taken as a monomer, though some, such as BH3 and many of Al's, dimerise. Formulas show which atoms are joined, and no multiple bonds.", "method": {"program": "PySCF 2.15.1, in Gaussian basis sets with density fitting. Elements beyond Kr have scalar-relativistic core potentials, and lighter ones no relativity.", "search": "The learned potential OrbMol-v2 searched each molecule's shapes, conformers and spins. It sought the path from random guesses with the bonds half made, and by drawing the free molecules together, and followed each saddle down on both sides. Isomers of one complex are taken to interconvert freely.", "structures": "The lowest few forms of each molecule and the lowest path's saddles were relaxed in ωB97X-D3(BJ), in def2-TZVP with def2-SVP on C and H. So were that path's intermediates, and the reactants' complex and the deepest one where the potential binds them by over 34 kJ/mol, in one whole spin. That functional also gave the harmonic vibrations (by finite differences), the dipoles, the Mayer bond orders and the Hirshfeld charges, whose free atoms are spherical, spin-restricted Hartree–Fock ones.", "energies": "Single points on those structures in def2-TZVPD, with no counterpoise correction. ωB97M-V is the main method, and each molecule has the spin that is lowest in it. Open shells are unrestricted, and so is a singlet saddle, pair's complex or molecule with a partly filled d shell, where ωB97X-D3(BJ) finds that lower. Those states were tested for stability only in that functional, from which the others start. The d⁰ molecules of Cr, Ru and Os were tested too, unless a doubt says otherwise, but are taken as open shells only where all four functionals prefer that by 8 kJ/mol or more, since exact exchange favours it. Other singlet molecules are restricted and untested. r²SCAN has no exact exchange, and usually puts barriers too low. Spin–orbit coupling is left out, but for the levels of free O, OH and halogen atoms, which are from separate first-order PBE0 runs in our DFT code.", "CCSD(T)": "On restricted Hartree–Fock orbitals with a frozen core, in def2-TZVPP, plus MP2's change on going to def2-QZVPP. It isn't extrapolated to a complete basis. Transition metals' outer s and p shells, and the d shells of Ga to Br and In to I, are correlated in these valence bases with no counterpoise correction, which overbinds their saddles and complexes (by up to 26 kJ/mol, or 39%, in a few tests in MP2).", "thermal_terms": "Ideal gases at 1 bar, of rigid rotors with unscaled harmonic vibrations, each in one conformer. The entropy of modes under about 100 cm⁻¹ is damped by Grimme's formula. All the methods share these terms.", "rates": "Transition-state theory from the free reactants over each saddle, with Eckart's tunnelling. That is in series with their meeting, as hard spheres 5 Å across, and with the products' parting, by detailed balance with such a meeting (or for a single product, with its falling apart at kT/h). They're forward rates, in the limit of high pressure, with any complex in a steady state. An error of 10 kJ/mol changes one eightfold at 300 °C. The shared entropies' error can be tenfold too, and isn't in the spread."}, "known_errors": ["Against measurements on small molecules, ωB97M-V missed three of our five marks. Its reaction enthalpies are off by 7 kJ/mol on average (8%) in 27 cases with no transition metal, which passed, and by 20 (24%) in 14 with one, which missed. Its 16 rates of abstraction are off threefold on average, which passed. Its 12 other rates are off twentyfold, and their changes between like cases by 106%, which missed. The worst are its only two of transition metals: Ti(NMe2)4 with NH3 is ten million times too slow, for no known reason, and Fe(CO)4 with H2, which changes spin, 20,000 times too fast. Its 20 activation energies are off by 7 kJ/mol (42%), which missed. In that order CCSD(T), which lacks that Ti case, is off by 6%, 16%, elevenfold, eightfold and 21%. Four more cases have no calculated rate. Nearly all the rates are of silanes and germanes, and none is of Mo, W, Ru, Rh or Ir, nor of an exchange between centres, a silylation, an addition to an oxo or a transfer of O.", "In 47 random cases with a rate, most of them small, a separate search from other random starts gave one over ten times higher in 1 (2%), by 300,000 times, and over ten times lower in 2.", "DFT refines only the potential's lowest saddle for a stage, unless that fails. "], "molecules": {"In(CH3)3": {"spin": "singlet", "reacting_bonds": ["In–C 2.15 Å, order 1.03"], "charges_e": ["In +0.60"], "dipole_D": 0.01, "symmetry_number": 6}, "SiH(CH3)3": {"spin": "singlet", "reacting_bonds": ["Si–H 1.49 Å, order 0.94"], "charges_e": ["Si +0.36"], "dipole_D": 0.64, "symmetry_number": 3}, "InH(CH3)2": {"spin": "singlet", "reacting_bonds": ["In–H 1.74 Å, order 0.93"], "charges_e": ["In +0.55"], "dipole_D": 0.66, "symmetry_number": 2}, "Si(CH3)4": {"spin": "singlet", "reacting_bonds": ["Si–C 1.88 Å, order 1.12"], "charges_e": ["Si +0.39"], "dipole_D": 0.0, "symmetry_number": 12}}, "reaction_enthalpy_at_298_K_kJ_mol": {"ωB97M-V": -28.5, "PW6B95-D3(BJ)": -24.9, "PBE0-D3(BJ)": -27.7, "r²SCAN-D4": -28.3, "CCSD(T)": -20.9, "range": "7.6 kJ/mol, 29% of their mean size", "signs": "agree"}, "of_which_zero_point_kJ_mol": -1.8, "reaction_entropy_at_298_K_J_mol_K": -26.1, "ωB97M-V_reaction_free_energy_at_1_bar_kJ_mol": {"100 °C": -19.2, "200 °C": -17.5, "300 °C": -15.9, "400 °C": -14.4}, "paths": [{"whole_spin": "singlet", "tries": 128, "path": "The lowest found. A lower one may exist.", "stages": [{"saddle_between": "the reactants' complex and the products' complex, by descents on the potential, whose saddle is like this one", "imaginary_mode_cm-1": "283i", "enthalpy_over_the_free_reactants_at_298_K_kJ_mol": {"ωB97M-V": 128.8, "PW6B95-D3(BJ)": 125.9, "PBE0-D3(BJ)": 121.2, "r²SCAN-D4": 119.9, "range": "8.9 kJ/mol, 7% of their mean size", "signs": "agree"}, "of_which_zero_point_kJ_mol": 7.9, "entropy_at_298_K_J_mol_K": -193.6, "parting": ["In–C 2.32 Å, order 0.55", "Si–H 1.73 Å, order 0.49"], "forming": ["In–H 1.85 Å, order 0.41", "Si–C 2.38 Å, order 0.49"], "other_bonds_between_the_two": ["In–Si 2.81 Å, order 0.23"], "charge_on_the_first_reactants_atoms_e": 0.02, "structure_Å": "In 0.00 0.00 0.00; C -1.53 -1.00 1.44; H -1.36 -0.80 2.50; H -2.18 -0.20 1.05; H -2.16 -1.89 1.35; C 1.63 0.76 1.16; H 1.72 0.21 2.11; H 1.48 1.83 1.39; H 2.58 0.66 0.61; C -1.18 0.87 -1.56; H -1.89 0.13 -1.95; H -1.74 1.73 -1.17; H -0.55 1.22 -2.39; C -0.16 -3.09 2.73; H 0.32 -4.07 2.89; H -1.21 -3.16 3.05; H 0.36 -2.36 3.39; Si 0.09 -2.66 0.90; H 0.36 -1.73 -0.53; C 1.96 -2.94 0.80; H 2.50 -2.06 1.19; H 2.28 -3.81 1.39; H 2.28 -3.08 -0.25; C -0.89 -3.89 -0.12; H -0.35 -4.14 -1.04; H -1.88 -3.50 -0.40; H -1.05 -4.82 0.46"}]}], "rates": {"°C": [100, 200, 300, 400], "log10_rate_constant_cm3_per_molecule_and_s": {"ωB97M-V": [-34.6, -30.6, -28.0, -26.1], "PW6B95-D3(BJ)": [-34.2, -30.3, -27.7, -25.9], "PBE0-D3(BJ)": [-33.5, -29.7, -27.3, -25.5], "r²SCAN-D4": [-33.3, -29.6, -27.1, -25.4], "range": [1.3, 1.0, 0.9, 0.7]}, "ωB97M-V_log10_chance_per_collision": [-25.1, -21.1, -18.5, -16.7], "ωB97M-V_limited_at_300_°C_by": "a saddle", "ωB97M-V_tunnelling_factor_at_the_highest_saddle": [1.1, 1.0, 1.0, 1.0]}, "run_times": ["search over shapes, conformers and spins, with the learned potential OrbMol-v2, 4 runs (10 to 17 atoms): 17 to 30 s each on 4 vCPUs (AMD EPYC, Intel Xeon).", "ωB97X-D3(BJ) relaxations and vibrations, and single points in four functionals, in PySCF, 3 runs (10 to 14 atoms): 175 to 356 s each on 4 vCPUs (AMD EPYC).", "ωB97X-D3(BJ) relaxations and vibrations, and single points in four functionals, in PySCF (17 atoms): 282 s on 8 vCPUs (AMD EPYC).", "search for a reaction's path, with the learned potential OrbMol-v2, 2 runs (27 atoms): 928 to 1,272 s each on 16 vCPUs (AMD EPYC).", "ωB97X-D3(BJ) saddle search and vibrations, and single points in four functionals, in PySCF (27 atoms): 3,088 s on 8 vCPUs (AMD EPYC).", "CCSD(T) in a triple-zeta basis, and MP2 in that and a quadruple-zeta one, in PySCF, 3 runs (10 to 14 atoms): 217 to 525 s each on 8 vCPUs (AMD EPYC, Intel Xeon).", "CCSD(T) in a triple-zeta basis, and MP2 in that and a quadruple-zeta one, in PySCF (17 atoms): 1,135 s on 16 vCPUs (AMD EPYC)."]}